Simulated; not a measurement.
{"material": "Fm-3m Ir(110) on F-43m InSb(110)", "family": "metals on semiconductors and insulators", "design": {"substrate": "InSb", "film": "Ir", "fit": 1}, "method": "One abrupt interface between two stoichiometric slabs in vacuum, at 0 K, with the film strained to the substrate. Indices are on the axes of each space group's standard setting. Each crystal was relaxed beforehand in r²SCAN+rVV10 in VASP. The learned potential PET-MAD ranked its faces and endings, and with D3 chose the arrangement, and but for magnetic metals and some other magnets set the film's thinning and inner displacements and each slab's far face, which DFT holds as they are. r²SCAN+rVV10 in our DFT code (PAW, 480 eV, dipole correction) relaxed up to 6 Å on each side of the interface, and the same atoms of each slab alone, for up to three pairs of endings. The values are those of the pair with the highest work of separation less the cost of its two cuts, which is the potential's less what the bare slabs gain in DFT. Band edges are those of the unstrained bulk crystals in HSE06, plus any spin–orbit shift from r²SCAN in VASP, lined up by the atoms' potentials in each slab's middle, and followed to the interface along any field there.", "check_against_measurements": {"summary": "The barriers were compared with published measurements on 249 pairs, whatever face was measured and with a pair's two barriers related by its measured gap, and were 0.45 eV off for electrons and 0.53 for holes (root mean square), with the largest misses on wide gaps. Their differences between two substrates under one metal beat predicting none, though for electrons only narrowly without the gaps of over 5 eV, but those between two metals on one substrate didn't: they were 0.44 eV off against 0.38, though 70% of those measured at 0.2 eV or more had the right sign. The works were compared with those of 62 pairs, mostly from liquid drops on ceramics or glass and then raised by 28% (the median by which the solid metals' calculated surface energies exceed their liquids' measured surface tensions), and were 0.76 J/m² too high on average, most of all on nitrides, SiC and diamond, and their differences were worse than predicting none (1.04 against 0.54 J/m²). The dipole is unchecked. Where two metals' barriers were calculated to differ by 0.65 eV or more, the measured difference was typically a third of that, so a ranking of metals is the calculation's, and may not hold in real contacts. The 25 electron barriers that were calculated at 0.6 eV or less, with 1.5 eV or more for holes, were 0.5 eV too low on average. About a fifth of the library was added after this comparison: most of its magnets, ordered alloys and semimetals, every crystal of over 24 atoms, and those with Pr, Nd or a noble gas. Eleven electron barriers with those metals, seven of them Cr's, were then 0.77 eV off, or 0.43 without Cr on BN, which was 2.2 eV too low. Three more were stopped unfinished.", "properties": {"electron barrier": {"bar": "missed, with an error in a change of substrate of 0.63 eV, against a bar of 0.40 and 1.31 for predicting no change", "least_change_taken_as_resolved": "0.65 eV"}, "hole barrier": {"bar": "missed, with an error in a change of substrate of 0.80 eV, against a bar of 0.40 and 1.71 for predicting no change", "least_change_taken_as_resolved": "0.8 eV"}}, "failed": {"a barrier's change between two metals on one substrate": "an error of 0.44 eV, against a bar of 0.40 and 0.38 for predicting no change", "work of separation": "an error in a change of 1.04 J/m², against a bar of 0.45 and 0.54 for predicting no change"}}, "known_limit": "Against measurements of liquid metals on crystals with a gap, this method's works of separation did worse than predicting no change. They are those of ideal, clean faces, and can be many times the measured ones, above all on diamond, SiC and nitrides. Our DFT code often warns that a k-mesh, which is shifted off Γ, lacks the crystal's symmetry. For 107 bulk crystals with that warning, the HSE06 gaps were within 0.1 eV of VASP's. Its effect on the slabs is untested.", "warnings": ["Nothing tests how far the two crystals would react in time, or whether this interface could be grown. Other faces, endings or oxygen contents can give very different values."], "caution": "Some of these results are doubtful; see the notes after them.", "substrate": {"formula": "InSb", "space_group": "F-43m", "lattice_lengths_A": [6.528, 6.528, 6.528], "face": "(110)", "cells_in_the_ending": 1, "outer_planes_before_relaxing": "InSb, InSb at 2.3 Å", "on_the_relaxed_bare_face": "each element's outermost atom lies at a depth of 0.0 Å for Sb and 0.8 Å for In", "hse06_gap_eV": 0.09, "r2scan_rvv10_gap_without_spin_orbit_coupling_eV": 0.09, "spin_orbit_coupling_included": true, "bare_ionisation_energy_eV": 4.59, "bare_electron_affinity_eV": 4.5}, "film": {"formula": "Ir", "space_group": "Fm-3m", "lattice_lengths_A": [3.833, 3.833, 3.833], "face": "(110)", "cells_in_the_ending": 1, "outer_planes_before_relaxing": "Ir, Ir at 1.4 Å, Ir at 2.7 Å", "note": "The lattice lengths are the unstrained crystal's, and the bare levels the strained film's.", "bare_work_function_eV": 5.15}, "fit": "3 cells of Ir(110) on 1 of InSb(110), with [1-1-2] along [1-10], in 30.1 Å² and 47 atoms; the film is strained by −1.7% and −1.7% in the plane and +1.3% along its normal", "values": {"electron_barrier_eV": -0.26, "hole_barrier_eV": 0.35, "work_of_separation_J_per_m2": 3.14, "shortest_distance_across_A": 2.65, "interface_dipole_eV": 0.91}, "standard_errors": {"electron_barrier_eV": 0.26, "hole_barrier_eV": 0.26, "interface_dipole_eV": 0.26}, "definitions": {"electron_barrier_eV": "The substrate's conduction edge less the Fermi level.", "hole_barrier_eV": "The Fermi level less the substrate's valence edge.", "work_of_separation_J_per_m2": "The energy to part the interface into two relaxed slabs, with the film still strained.", "shortest_distance_across_A": "The shortest distance between an atom of the substrate and one of the film.", "interface_dipole_eV": "How far joining raises the film's levels against the substrate's, from where a common vacuum level puts them.", "standard_errors": "Rough allowances for tied endings, a field in a slab, charge in r²SCAN's bands or a semimetal's gap on the k-mesh. They aren't statistical, and leave out the method's own error."}, "search": ["the learned potential PET-MAD, with D3's dispersion, relaxed 32 placings, and has a work of separation of 2.88 J/m² for this one", "InSb ends, before relaxing and in one cell of its face, in InSb, InSb at 2.3 Å"], "other_endings": [], "bonding": "shortest distance across 2.65 Å (Ir–Sb, the film's atom first); contacts within 1.17 times their covalent radii and 0.7 Å of both atoms' shortest: Ir–Sb 16.6 per nm² at 2.65–2.95 Å, Ir–In 16.6 per nm² at 2.70–2.97 Å", "structure": {"cell_A": [[4.616, 0.0, 0.0], [0.0, 6.528, 0.0], [0.0, 0.0, 48.0]], "symbols": "In Sb In Sb In Sb In Sb In Sb In Sb In Sb In Sb In Sb In Sb Ir Ir Ir Ir Ir Ir Ir Ir Ir Ir Ir Ir Ir Ir Ir Ir Ir Ir Ir Ir Ir Ir Ir Ir Ir Ir Ir", "substrate_atoms": 20, "positions_from_the_learned_potential_A": [[2.3, 3.73, 7.96], [0.0, 5.1, 7.15], [0.01, 6.47, 9.65], [2.31, 1.58, 9.74], [2.31, 3.26, 12.02], [0.0, 4.9, 12.02], [0.0, 0.0, 14.32], [2.31, 1.63, 14.32], [2.31, 3.26, 16.63], [0.0, 4.9, 16.63], [0.0, 0.0, 18.94], [2.31, 1.63, 18.94], [2.31, 3.26, 21.25], [0.0, 4.9, 21.25], [0.0, 0.0, 23.55], [2.31, 1.63, 23.55], [2.27, 3.27, 25.83], [4.59, 4.91, 25.86], [0.31, 5.97, 28.43], [2.11, 2.06, 28.48], [2.77, 6.22, 40.85], [0.46, 6.22, 39.62], [2.76, 6.22, 38.22], [0.45, 6.22, 36.83], [2.76, 6.22, 35.5], [0.45, 6.22, 34.13], [2.75, 6.21, 32.75], [0.43, 6.22, 31.4], [2.71, 6.24, 30.0], [4.3, 1.87, 40.85], [1.99, 1.87, 39.62], [4.3, 1.87, 38.22], [1.99, 1.87, 36.83], [4.3, 1.87, 35.5], [2.0, 1.87, 34.13], [4.31, 1.88, 32.75], [2.01, 1.86, 31.44], [4.33, 1.86, 29.98], [1.23, 4.04, 40.85], [3.53, 4.04, 39.62], [1.22, 4.04, 38.22], [3.53, 4.04, 36.83], [1.22, 4.05, 35.5], [3.53, 4.04, 34.13], [1.23, 4.05, 32.76], [3.54, 4.05, 31.32], [1.25, 4.03, 30.08]], "relaxed_positions_A": [[2.3, 3.73, 7.96], [0.0, 5.1, 7.15], [0.01, 6.47, 9.65], [2.31, 1.58, 9.74], [2.31, 3.26, 12.02], [0.0, 4.9, 12.02], [0.0, 0.0, 14.32], [2.31, 1.63, 14.32], [2.31, 3.26, 16.63], [0.0, 4.9, 16.63], [0.0, 0.0, 18.94], [2.31, 1.63, 18.94], [2.31, 3.26, 21.25], [0.0, 4.9, 21.25], [0.0, 0.0, 23.55], [2.31, 1.63, 23.55], [2.28, 3.27, 25.85], [4.6, 4.92, 25.86], [0.31, 5.97, 28.45], [2.1, 2.09, 28.5], [2.77, 6.22, 40.86], [0.46, 6.22, 39.63], [2.76, 6.22, 38.23], [0.45, 6.22, 36.84], [2.76, 6.22, 35.51], [0.45, 6.22, 34.14], [2.75, 6.22, 32.76], [0.44, 6.22, 31.4], [2.73, 6.23, 30.02], [4.3, 1.86, 40.86], [1.99, 1.87, 39.63], [4.3, 1.87, 38.23], [1.99, 1.87, 36.84], [4.3, 1.87, 35.51], [1.99, 1.87, 34.14], [4.31, 1.88, 32.76], [2.0, 1.86, 31.44], [4.32, 1.87, 29.98], [1.23, 4.04, 40.86], [3.53, 4.04, 39.63], [1.22, 4.04, 38.23], [3.53, 4.04, 36.84], [1.22, 4.04, 35.51], [3.53, 4.04, 34.13], [1.23, 4.05, 32.77], [3.54, 4.05, 31.35], [1.24, 4.03, 30.08]], "largest_force_eV_per_A": 0.039}, "notes_on_the_results": {"warnings": ["r²SCAN inverts InSb's bands, at least with spin–orbit coupling, so its shifts are those of its p and s levels at Γ, which were told apart once beforehand. Its edges are less sure for that.", "The Fermi level has reached r²SCAN's own conduction band, whose carriers hold it back, so the barriers are less sure. The edges are read just behind the relaxed atoms.", "A negative barrier's size isn't reliable, since the edges were corrected after the charge had settled, and the k-mesh misses the band's extremum. It means that there is little or no barrier, and that the other is about the gap."]}, "run_times": ["structure search with the learned potential PET-MAD and D3 (47 atoms): 74 s on 16 vCPUs (AMD EPYC).", "r²SCAN+rVV10 potentials and edges of a bulk crystal in our DFT code (2 atoms): 5 s on 16 vCPUs (AMD EPYC).", "HSE06 band edges of a bulk crystal in our DFT code (2 atoms): 6 s on 16 vCPUs (AMD EPYC).", "r²SCAN+rVV10 relaxation of a slab in our DFT code, 3 runs (20 to 47 atoms): 21 to 94 s each on 16 vCPUs (AMD EPYC).", "r²SCAN+rVV10 single point of a slab in our DFT code, 3 runs (20 to 47 atoms): 30 to 119 s each on 16 vCPUs (AMD EPYC)."]}